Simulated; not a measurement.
{"formula": "CaPd6Bi4", "space_group": "P-6m2", "property": "Bader charges", "method": {"name": "r²SCAN, with Bader's analysis of the density", "program": "our DFT code", "known_error": "In our tests on over 100 crystals, our DFT code's and VASP's mean charges of an element differed by 0.01 e in the median, and by about 0.3 e at most, in perchlorates, where our DFT code's match a calculation with all the electrons."}, "notes": ["Sites are numbered by element in the order of the structure's list, and are given only where an element's atoms differ by 0.05 e or more.", "A Bader charge is not an oxidation state: in a salt it's usually smaller, and in an alloy it also counts how the atoms share the space.", "Our own script averages the atoms' charges, and gives any maximum of the density on a bond between two like atoms of a non-metal or metalloid to those atoms.", "Electrons between the atoms, as in an electride, count as an atom's unless the density has a maximum there.", "The values leave out spin–orbit coupling."], "structure": {"cell": {"a": 7.906, "c": 4.338}, "sites": [["Ca", "1a", 0, 0, 0], ["Pd", "3j", 0.5416, 0.4584, 0], ["Pd", "3k", 0.2052, 0.7948, 0.5], ["Bi", "1c", "1/3", "2/3", 0], ["Bi", "3k", 0.8135, 0.1865, 0.5]], "relaxed_in": "r²SCAN", "starting_structure": "a guess, made by putting other elements into a known structure and scaling its cell"}, "values": {"mean_charges_e": {"Ca": 1.42, "Pd": -0.36, "Bi": 0.19}, "charges_of_unlike_sites_e": {"Pd1": -0.27, "Pd2": -0.45, "Bi1": 0.43, "Bi2": 0.11}, "mean_basin_volumes_Å3": {"Ca": 15.5, "Pd": 20.2, "Bi": 24.5}}, "ground_state": {"method": "r²SCAN", "program": "our DFT code", "energy_above_hull_meV_per_atom": 84, "magnetic_order": "none"}, "run_times": {"this_property": ["Our DFT code, r²SCAN single point with Bader charges (11 atoms, 588 k-points): 50 s on 4 vCPUs (AMD EPYC)."]}}